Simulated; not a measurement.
{"formula": "Zr6VIr5", "space_group": "Cmmm", "property": "Bader charges", "method": {"name": "r²SCAN, with Bader's analysis of the density", "program": "our DFT code", "known_error": "In our tests on over 100 crystals, our DFT code's and VASP's mean charges of an element differed by 0.01 e in the median, and by about 0.3 e at most, in perchlorates, where our DFT code's match a calculation with all the electrons."}, "notes": ["Sites are numbered by element in the order of the structure's list, and are given only where an element's atoms differ by 0.05 e or more.", "A Bader charge is not an oxidation state: in a salt it's usually smaller, and in an alloy it also counts how the atoms share the space.", "Our own script averages the atoms' charges, and gives any maximum of the density on a bond between two like atoms of a non-metal or metalloid to those atoms.", "Electrons between the atoms, as in an electride, count as an atom's unless the density has a maximum there.", "The values leave out spin–orbit coupling."], "caution": "The crystal's structure or ground state is in some doubt; see the notes after the results.", "values": {"mean_charges_e": {"Zr": 1.56, "V": -0.01, "Ir": -1.88}, "charges_of_unlike_sites_e": {"Zr1": 1.49, "Zr2": 1.6, "Ir1": -1.98, "Ir2": -2.05, "Ir3": -1.65}, "mean_basin_volumes_Å3": {"Zr": 13.2, "V": 15.0, "Ir": 23.8}}, "structure": {"cell": {"a": 4.601, "b": 13.806, "c": 6.702}, "sites": [["Zr", "4k", 0, 0, 0.2489], ["Zr", "8n", 0, 0.3338, 0.2497], ["V", "2b", 0.5, 0, 0], ["Ir", "2c", 0.5, 0, 0.5], ["Ir", "4i", 0, 0.1663, 0], ["Ir", "4j", 0, 0.1686, 0.5]], "relaxed_in": "r²SCAN", "starting_structure": "a guess, made by putting other elements into a known structure and scaling its cell"}, "ground_state": {"method": "r²SCAN", "program": "our DFT code", "energy_above_hull_meV_per_atom": 105, "magnetic_order": "antiferromagnetic"}, "notes_on_the_results": {"notes": ["The remaining notes are on the crystal's structure and ground state.", "DFT often gives a metal weak moments that the real one lacks, so this one's may not be real."]}, "run_times": {"this_property": ["Our DFT code, r²SCAN single point with Bader charges (24 atoms, 216 k-points, spin-polarised): 1.7 min on 16 vCPUs (AMD EPYC)."]}}